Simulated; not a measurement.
{"property": "how strain changes a point defect's energies", "host": "zinc-blende GaAs", "formula": "GaAs", "defect": "C on a site of As paired with Ga on a site of As", "symbol": "C_As–Ga_As", "method": "Plane-wave PAW DFT, in a supercell of 256 sites with one k-point away from Γ, Gaussian smearing of 0.01 eV and no symmetry, at 0 K and without vibrations, dispersion or spin–orbit coupling. Each charge starts from its own lowest site, structure and spin, which a search of many sites, rebonded shapes and random moves had found in r²SCAN and HSE06, without strain and with an older build. Other low shapes or spins were tried again here, and any that came lower was taken. HSE06 relaxed the atoms to 0.005 eV/Å without strain, and to 0.01 at each strain of the series. DD-r²SCAN, r²SCAN and HSEsol each moved the atoms again, without strain. Each method has its own lattice and elastic constants, and its cutoff's middle is 390 eV in HSE06, 450 eV in DD-r²SCAN, 450 eV in r²SCAN and 570 eV in HSEsol. DD-r²SCAN is a dielectric-dependent global hybrid on r²SCAN, whose 8.6% of exact exchange is the inverse of r²SCAN's optical permittivity. G₀W₀ gives only the slope of the host's gap, on r²SCAN's orbitals and lattice and among 6×6×6 k-points, and warned that its gap or screening isn't converged. Each relaxed cell was searched for lower electronic states, with an open shell's net spin held. A strained one starts from the unstrained structure and magnetic order, so another form may come lower under strain. Dipoles come from the stress less the perfect supercell's, averaged over the defect's own symmetry. Charged formation energies have Kumagai and Oba's correction, with r²SCAN's static permittivity and its slope in the strain. Their dipoles take the band edge's own slope, in place of the program's estimated offset.", "known_error": "Against measurements, and as a share of their mean size, HSE06 missed the volumes of 12 dopants in Si, Ge, GaAs and diamond by 20% on average, the pressure shifts of 16 levels in Si, Ge, GaAs and InP by 19%, and the traceless dipoles of 6 defects in Si and diamond by 26%, with every clear sign right. Most of those levels' shifts are largely the band's own. No other host was checked, and so no oxide or nitride.", "definitions": "Strain and stress are positive in tension. The conventional cell's a lies along x and its b in the plane of x and y, and tensors are listed as xx, yy, zz, yz, xz and xy. The elastic dipole is minus the formation energy's slope in the strain, with the atoms' chemical potentials fixed. The relaxation volume is that energy's slope in the pressure, where 1 Å³ is 6.24 meV/GPa. It's the crystal's change of volume at a fixed number of sites. An atom's listed neighbours are only its nearest, and may leave out bonds that are over about a tenth longer. A charged defect's values depend on where its electrons go, and have the Fermi level tied to the valence band's top unless they name the conduction band. Where a strain splits either edge, dipoles and slopes take its mean, while the series takes the highest valence state and the lowest conduction one. Under biaxial strain the crystal is a film on the named plane with a free face, and under uniaxial stress a bar along the named direction with free sides, both by linear elasticity. Planes or directions that are alike in HSE06 are listed apart where another method tells them apart. They may be alike only by chance. Otherwise that method's state has less symmetry, or a slight distortion was averaged away in HSE06, and then which of them is singled out is arbitrary. Slopes are for the printed orientation under each equivalent plane or direction. The series takes at each sign the one that lowers the energy most, as if the defect could turn. Each charge is oriented and turned by itself, so the difference of two charges' printed slopes needn't be a level's.", "notes": ["At the charge +1: Another spin lay close in the search, so the spin is uncertain.", "At the charge 0: Another spin lay close in the search, so the spin is uncertain.", "At the charge -1: Another spin lay close in the search, so the spin is uncertain.", "By the search it can also take the charge -3 and -2, at which it wasn't strained.", "At a biaxial strain of -2% in HSE06, the charge +1 may have changed its form, as an atom moved 0.32 Å.", "r²SCAN has no value for the charge 0, since an atom moved 0.42 Å from HSE06's structure."], "host_crystal": {"space_group": "F-43m", "a_b_c_Å": {"HSE06": [5.684, 5.684, 5.684], "DD-r²SCAN": [5.658, 5.658, 5.658], "r²SCAN": [5.668, 5.668, 5.668], "HSEsol": [5.63, 5.63, 5.63]}, "volume_per_atom_Å3": {"HSE06": 22.95, "DD-r²SCAN": 22.64, "r²SCAN": 22.76, "HSEsol": 22.31}, "bulk_modulus_GPa": {"HSE06": 72, "DD-r²SCAN": 75, "r²SCAN": 72, "HSEsol": 78}, "elastic_constants_in_HSE06_GPa": {"C11": 117, "C12": 50, "C44": 60}, "band_gap_eV": {"HSE06": 1.28, "DD-r²SCAN": 1.4, "r²SCAN": 0.96, "HSEsol": 1.42}, "gap_under_pressure_meV_per_GPa": {"HSE06": 117.0, "DD-r²SCAN": 113.9, "r²SCAN": 110.7, "HSEsol": 110.2, "G₀W₀": 123.9}, "dipole_to_add_per_unit_charge_for_the_conduction_band_in_HSE06_eV": [8.4, 8.4, 8.4, 0.0, 0.0, 0.0]}, "states": [{"charge": 1, "net_spin_μB": 0, "structure_in_HSE06": {"point_group_within_0.04_Å": "m", "in_words": "One C has 4 Ga at 1.98 to 2.04 Å, and lies 0.17 Å from a site of As, which in the perfect crystal has 4 neighbours at a mean 2.46 Å. One Ga has 2 Ga at 2.46 to 2.47 Å, and lies 0.47 Å from a site of As, which in the perfect crystal has 4 neighbours at a mean 2.46 Å. The host's other largest moves are Ga by 0.63 Å, Ga by 0.42 Å, Ga by 0.42 Å and Ga by 0.40 Å.", "nearest_atoms_Å": ["C -1.41 -1.41 -0.23", "Ga 1.41 1.41 0.23", "Ga -0.26 -0.26 0.91", "Ga -0.18 -2.56 -1.37", "Ga -2.56 -0.18 -1.37", "Ga -2.57 -2.57 0.99", "Ga 3.01 3.01 1.21", "Ga 3.16 -0.13 -1.86"]}, "Bader_charges_and_volumes_in_HSE06": "C -1.49 e and 17.0 Å³; Ga +0.09 e and 27.0 Å³; the perfect host's As -0.82 e and 29.4 Å³; the perfect host's Ga +0.82 e and 16.5 Å³", "elastic_dipole_eV": {"HSE06": [-5.6, -5.6, -8.1, 1.6, 1.6, 4.2], "DD-r²SCAN": [-7.1, -7.1, -9.9, 1.9, 1.9, 4.7], "r²SCAN": [-8.0, -8.0, -11.0, 2.1, 2.1, 5.1], "HSEsol": [-6.7, -6.7, -9.4, 1.9, 1.9, 4.8]}, "relaxation_volume_Å3": {"HSE06": -14.4, "DD-r²SCAN": -17.1, "r²SCAN": -19.9, "HSEsol": -15.7}, "relaxation_volume_with_the_Fermi_level_at_the_conduction_band_Å3": {"HSE06": 4.4, "DD-r²SCAN": 1.1, "r²SCAN": -2.2, "HSEsol": 1.9}, "slopes_of_the_formation_energy": {"meV_per_%_of_biaxial_strain": {"(0 0 1)": {"HSE06": 44, "DD-r²SCAN": 56, "r²SCAN": 67, "HSEsol": 51}, "(0 1 0), (1 0 0)": {"HSE06": 90, "DD-r²SCAN": 109, "r²SCAN": 122, "HSEsol": 102}}, "meV_per_%_of_strain_under_uniaxial_stress": {"[1 1 0]": {"HSE06": -22, "DD-r²SCAN": -21, "r²SCAN": -19, "HSEsol": -24}, "[1 -1 0]": {"HSE06": 65, "DD-r²SCAN": 76, "r²SCAN": 84, "HSEsol": 74}, "[1 0 -1], [0 1 -1]": {"HSE06": 60, "DD-r²SCAN": 73, "r²SCAN": 81, "HSEsol": 69}, "[0 1 1], [1 0 1]": {"HSE06": 27, "DD-r²SCAN": 34, "r²SCAN": 38, "HSEsol": 30}}}}, {"charge": 0, "net_spin_μB": 1, "structure_in_HSE06": {"point_group_within_0.04_Å": "1", "in_words": "One C has 4 Ga at 1.98 to 2.08 Å, and lies on a site of As, which in the perfect crystal has 4 neighbours at a mean 2.46 Å. One Ga has 3 Ga at 2.40 to 2.57 Å, and lies 0.32 Å from a site of As, which in the perfect crystal has 4 neighbours at a mean 2.46 Å. The host's other largest moves are Ga by 0.68 Å, Ga by 0.40 Å, Ga by 0.39 Å and Ga by 0.33 Å. The largest moments, in μB, are 0.23 on Ga and 0.18 on Ga.", "nearest_atoms_Å": ["Ga 1.56 -0.05 1.54", "C -1.56 0.05 -1.54", "Ga -0.56 1.43 -0.55", "Ga -0.35 -1.12 -2.71", "Ga -2.74 -1.11 -0.32", "Ga -2.77 1.25 -2.74", "Ga 2.74 1.57 2.87", "Ga 2.67 -1.40 -0.18", "Ga -0.21 -1.41 2.81"]}, "Bader_charges_and_volumes_in_HSE06": "C -1.48 e and 17.5 Å³; Ga +0.04 e and 25.9 Å³", "elastic_dipole_eV": {"HSE06": [-8.3, -9.2, -6.2, 3.7, 2.2, 1.9], "DD-r²SCAN": [-9.0, -9.8, -6.7, 4.0, 2.0, 2.2], "HSEsol": [-9.3, -10.2, -7.1, 4.2, 2.1, 2.6]}, "relaxation_volume_Å3": {"HSE06": -17.6, "DD-r²SCAN": -18.1, "HSEsol": -18.3}, "slopes_of_the_formation_energy": {"meV_per_%_of_biaxial_strain": {"(0 0 1)": {"HSE06": 122, "DD-r²SCAN": 130, "HSEsol": 132}, "(0 1 0)": {"HSE06": 66, "DD-r²SCAN": 73, "HSEsol": 74}, "(1 0 0)": {"HSE06": 84, "DD-r²SCAN": 88, "HSEsol": 92}}, "meV_per_%_of_strain_under_uniaxial_stress": {"[1 1 0]": {"HSE06": 41, "DD-r²SCAN": 42, "HSEsol": 38}, "[1 -1 0], [0 1 -1]": {"HSE06": 79, "DD-r²SCAN": 85, "HSEsol": 89}, "[1 0 -1]": {"HSE06": 55, "DD-r²SCAN": 56, "HSEsol": 58}, "[0 1 1]": {"HSE06": 3, "DD-r²SCAN": 3, "HSEsol": 2}, "[1 0 1]": {"HSE06": 10, "DD-r²SCAN": 15, "HSEsol": 15}}}}, {"charge": -1, "net_spin_μB": 0, "structure_in_HSE06": {"point_group_within_0.04_Å": "m", "in_words": "One C has 4 Ga at 1.98 to 2.07 Å, and lies on a site of As, which in the perfect crystal has 4 neighbours at a mean 2.46 Å. One Ga has 3 Ga at 2.39 to 2.41 Å, and lies 0.26 Å from a site of As, which in the perfect crystal has 4 neighbours at a mean 2.46 Å. The host's other largest moves are Ga by 0.66 Å, Ga by 0.38 Å, Ga by 0.38 Å and Ga by 0.35 Å.", "nearest_atoms_Å": ["Ga 1.53 -0.04 1.53", "C -1.53 0.04 -1.53", "Ga -0.52 1.40 -0.52", "Ga -0.30 -1.13 -2.69", "Ga -2.69 -1.13 -0.30", "Ga -2.73 1.24 -2.73", "Ga 2.79 1.54 2.79", "Ga -0.16 -1.28 2.72", "Ga 2.72 -1.28 -0.16"]}, "Bader_charges_and_volumes_in_HSE06": "C -1.48 e and 17.5 Å³; Ga +0.03 e and 24.5 Å³", "elastic_dipole_eV": {"HSE06": [-7.3, -11.0, -7.3, 3.3, 0.0, 3.3], "DD-r²SCAN": [-7.8, -11.6, -7.8, 3.6, -0.3, 3.6], "r²SCAN": [-8.5, -15.3, -8.5, 3.2, -0.5, 3.2], "HSEsol": [-8.2, -12.3, -8.2, 3.9, -0.3, 3.9]}, "relaxation_volume_Å3": {"HSE06": -19.0, "DD-r²SCAN": -19.4, "r²SCAN": -23.9, "HSEsol": -19.7}, "relaxation_volume_with_the_Fermi_level_at_the_conduction_band_Å3": {"HSE06": -37.7, "DD-r²SCAN": -37.6, "r²SCAN": -41.6, "HSEsol": -37.4}, "slopes_of_the_formation_energy": {"meV_per_%_of_biaxial_strain": {"(0 0 1), (1 0 0)": {"HSE06": 121, "DD-r²SCAN": 128, "r²SCAN": 166, "HSEsol": 132}, "(0 1 0)": {"HSE06": 52, "DD-r²SCAN": 56, "r²SCAN": 40, "HSEsol": 56}}, "meV_per_%_of_strain_under_uniaxial_stress": {"[1 1 0], [0 1 1]": {"HSE06": 26, "DD-r²SCAN": 26, "r²SCAN": 49, "HSEsol": 25}, "[1 -1 0], [0 1 -1]": {"HSE06": 93, "DD-r²SCAN": 99, "r²SCAN": 114, "HSEsol": 104}, "[1 0 -1]": {"HSE06": 26, "DD-r²SCAN": 25, "r²SCAN": 15, "HSEsol": 24}, "[1 0 1]": {"HSE06": 26, "DD-r²SCAN": 30, "r²SCAN": 24, "HSEsol": 31}}}}], "levels": [{"transition": "(+1/0)", "above_the_valence_band_eV": {"HSE06": 0.17, "DD-r²SCAN": 0.08, "HSEsol": 0.12}, "growth_of_its_distance_from_the_valence_band_meV_per_GPa": {"HSE06": -20, "DD-r²SCAN": -6, "HSEsol": -16}, "growth_of_its_distance_from_the_conduction_band_meV_per_GPa": {"HSE06": 137, "DD-r²SCAN": 120, "HSEsol": 126}}, {"transition": "(0/-1)", "above_the_valence_band_eV": {"HSE06": 0.35, "DD-r²SCAN": 0.34, "HSEsol": 0.31}, "growth_of_its_distance_from_the_valence_band_meV_per_GPa": {"HSE06": -9, "DD-r²SCAN": -8, "HSEsol": -9}, "growth_of_its_distance_from_the_conduction_band_meV_per_GPa": {"HSE06": 126, "DD-r²SCAN": 122, "HSEsol": 119}}], "agreement_of_the_methods": "Each of the defect's volumes and slopes has 3 to 4 methods. Of the 28 that aren't close to zero, they differ on the sign of 1 (the volume of the charge +1 at the conduction band), and their range is a median 21% of the largest size. They agree on the order of the charges' volumes.", "series_in_HSE06": {"hydrostatic_pressure": {"volume_change_%": [-1.5, 0.0, 1.5], "pressure_GPa": [1.12, 0.0, -1.04], "band_gap_eV": [1.413, 1.285, 1.158], "charge_+1": {"change_in_formation_energy_meV": [-106, 0, 92], "the_same_at_the_conduction_band_meV": [22, 0, -34], "mean_distance_from_C_to_its_4_nearest_Ga_Å": [2.014, 2.023, 2.032], "mean_distance_from_Ga_to_its_2_nearest_Ga_Å": [2.456, 2.465, 2.472]}, "charge_0": {"change_in_formation_energy_meV": [-125, 0, 112], "mean_distance_from_C_to_its_4_nearest_Ga_Å": [2.032, 2.042, 2.052], "mean_distance_from_Ga_to_its_3_nearest_Ga_Å": [2.468, 2.477, 2.487]}, "charge_-1": {"change_in_formation_energy_meV": [-134, 0, 120], "mean_distance_from_C_to_its_4_nearest_Ga_Å": [2.033, 2.043, 2.053], "mean_distance_from_Ga_to_its_3_nearest_Ga_Å": [2.395, 2.402, 2.409]}, "(+1/0)_above_the_valence_band_eV": [0.15, 0.168, 0.188], "(0/-1)_above_the_valence_band_eV": [0.342, 0.351, 0.359]}, "biaxial_strain_on_(0 0 1)_unless_another_is_named": {"strain_%": [-2.0, -1.0, 0.0, 1.0, 2.0], "stress_GPa": [-2.67, -1.29, 0.0, 1.2, 2.32], "volume_change_per_unit_strain": 1.15, "band_gap_eV": [1.392, 1.342, 1.285, 1.114, 0.947], "rise_of_the_valence_top_beyond_its_mean_slope_meV": [82, 39, 0, 72, 141], "what_spin–orbit_coupling_would_add_to_that_rise_meV": [1, 1, 0, -29, -48], "charge_+1": {"plane": ["(0 1 0)", "(0 1 0)", null, "(0 0 1)", "(0 0 1)"], "change_in_formation_energy_meV": [-248, -81, 0, 109, 200], "the_same_at_the_conduction_band_meV": [-141, -24, 0, -62, -138], "mean_distance_from_C_to_its_4_nearest_Ga_Å": [2.015, 2.017, 2.023, 2.031, 2.038], "mean_distance_from_Ga_to_its_2_nearest_Ga_Å": [2.525, 2.465, 2.465, 2.477, 2.492]}, "charge_0": {"plane": ["(0 0 1)", "(0 0 1)", null, "(0 1 0)", "(0 1 0)"], "change_in_formation_energy_meV": [-367, -151, 0, 50, 58], "mean_distance_from_C_to_its_4_nearest_Ga_Å": [2.022, 2.033, 2.042, 2.048, 2.054], "mean_distance_from_Ga_to_its_3_nearest_Ga_Å": [2.485, 2.471, 2.477, 2.483, 2.487]}, "charge_-1": {"plane": ["(0 0 1)", "(0 0 1)", null, "(0 1 0)", "(0 1 0)"], "change_in_formation_energy_meV": [-410, -177, 0, -26, -61], "mean_distance_from_C_to_its_4_nearest_Ga_Å": [2.023, 2.034, 2.043, 2.049, 2.054], "mean_distance_from_Ga_to_its_3_nearest_Ga_Å": [2.424, 2.4, 2.402, 2.409, 2.418]}, "(+1/0)_above_the_valence_band_eV": [0.05, 0.099, 0.168, 0.11, 0.027], "(0/-1)_above_the_valence_band_eV": [0.308, 0.325, 0.351, 0.274, 0.232]}, "uniaxial_stress_along_[1 1 0]_unless_another_is_named": {"strain_%": [-1.0, 0.0, 1.0], "stress_GPa": [-1.25, 0.0, 1.19], "volume_change_per_unit_strain": 0.56, "band_gap_eV": [1.27, 1.285, 1.2], "rise_of_the_valence_top_beyond_its_mean_slope_meV": [59, 0, 34], "what_spin–orbit_coupling_would_add_to_that_rise_meV": [-24, 0, -7], "charge_+1": {"direction": ["[1 -1 0]", null, "[1 1 0]"], "change_in_formation_energy_meV": [-15, 0, 14], "the_same_at_the_conduction_band_meV": [-30, 0, -71], "mean_distance_from_C_to_its_4_nearest_Ga_Å": [2.02, 2.023, 2.027], "mean_distance_from_Ga_to_its_2_nearest_Ga_Å": [2.466, 2.465, 2.478]}, "charge_0": {"direction": ["[1 -1 0]", null, "[0 1 1]"], "change_in_formation_energy_meV": [-93, 0, 4], "mean_distance_from_C_to_its_4_nearest_Ga_Å": [2.036, 2.042, 2.045], "mean_distance_from_Ga_to_its_3_nearest_Ga_Å": [2.482, 2.477, 2.484]}, "charge_-1": {"direction": ["[1 -1 0]", null, "[1 1 0]"], "change_in_formation_energy_meV": [-168, 0, -9], "mean_distance_from_C_to_its_4_nearest_Ga_Å": [2.038, 2.043, 2.047], "mean_distance_from_Ga_to_its_3_nearest_Ga_Å": [2.406, 2.402, 2.408]}, "(+1/0)_above_the_valence_band_eV": [0.09, 0.168, 0.158], "(0/-1)_above_the_valence_band_eV": [0.276, 0.351, 0.339]}}, "run_times": ["r²SCAN relaxation and search for lower states of the perfect supercell, in the DFT code (256 atoms): 281 s on 32 vCPUs (AMD EPYC).", "r²SCAN relaxation, in the DFT code, 2 runs (256 atoms): 491 to 869 s each on 16 vCPUs (AMD EPYC 9755, Intel Xeon 6975P-C).", "r²SCAN relaxation, in the DFT code, 4 runs (256 atoms): 394 to 1,343 s each on 32 vCPUs (AMD EPYC 9755).", "HSE06 relaxation and search for lower states of the perfect supercell, in the DFT code (256 atoms): 90 s on one H200.", "HSE06 relaxation, in the DFT code, 6 runs (256 atoms): 29 to 87 s each on one H100.", "HSE06 relaxation and search for lower states, in the DFT code, 4 runs (256 atoms): 102 to 115 s each on one H100.", "HSE06 relaxations and searches for lower states under strain of the perfect supercell, in the DFT code, 6 runs (256 atoms): 169 to 315 s each on one H200.", "HSE06 relaxations and searches for lower states under strain, in the DFT code, 3 runs (256 atoms): 797 to 906 s each on one H100.", "DD-r²SCAN relaxation and search for lower states of the perfect supercell, in the DFT code (256 atoms): 122 s on one H200.", "DD-r²SCAN relaxation and search for lower states, in the DFT code, 3 runs (256 atoms): 148 to 160 s each on one H100.", "r²SCAN relaxation and search for lower states, in the DFT code, 3 runs (256 atoms): 1,412 to 2,682 s each on 32 vCPUs (AMD EPYC 9755, Intel Xeon 6975P-C).", "HSEsol relaxation and search for lower states of the perfect supercell, in the DFT code (256 atoms): 162 s on one H100.", "HSEsol relaxation and search for lower states, in the DFT code, 3 runs (256 atoms): 183 to 244 s each on one H100."]}